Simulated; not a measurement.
{"formula": "SmY3V4O16", "space_group": "C222", "property": "refractive index and optical absorption", "method": {"name": "r²SCAN by independent particles, moved to HSE06's gap, without excitons, local fields, phonons or spin–orbit coupling", "program": "our DFT code", "known_error": "We have no test with 4f electrons held in the core, and in our tests on 54 other crystals with direct gaps over 1.2 eV, it missed the refractive index measured below the gap by 3% on average."}, "notes": ["The 4f electrons of Sm are held in the core, so every transition from or to them is missing, and the real crystal can absorb light below these onsets.", "The onsets share the error of HSE06's gap. In our tests on 35 oxides of early transition metals to which it gave over 4 eV, HSE06's gap was always wider than the measured one, mostly an edge of absorption, by 1.0 eV on average.", "The remaining notes are on the crystal's structure and ground state.", "Sm is calculated as trivalent, with its 4f electrons held in the core, so their moment and levels are left out. Its PAW file is pslibrary's, regenerated with an added f projector that was set by agreement with VASP.", "Sm's empty 4f level may really lie below the conduction band, and narrow the gap.", "The gap in r²SCAN is usually too narrow, unless a real 4f level lies inside it."], "values": {"refractive_index_at_long_wavelengths": 2.02, "electronic_permittivity": 4.09, "refractive_index_at_589_nm": 2.07, "refractive_index_at_589_nm_by_polarisation": {"along a": 2.19, "along b": 2.01, "along c": 2.01}, "birefringence_at_long_wavelengths": 0.167, "birefringence_at_589_nm": 0.181, "abbe_number": 28, "onset_of_direct_absorption_at_1_per_μm_eV": 4.84, "onset_above_band_gap_eV": 0.35, "onset_of_direct_absorption_at_10_per_μm_eV": 5.23, "direct_absorption_at_589_nm_per_μm": 0, "efficiency_of_an_ideal_solar_cell_0.5_μm_thick_by_direct_absorption_percent": 0.0}, "structure": {"cell": {"a": 6.306, "b": 10.129, "c": 10.137}, "sites": [["Sm", "2a", 0, 0, 0], ["Y", "2c", 0.5, 0, 0.5], ["Y", "4k", 0.25, 0.25, 0.2519], ["V", "2b", 0, 0.5, 0], ["V", "2d", 0, 0, 0.5], ["V", "4k", 0.25, 0.25, 0.746], ["O", "8l", 0.0756, 0.1599, 0.8376], ["O", "8l", 0.0763, 0.3423, 0.6554], ["O", "8l", 0.1708, 0.4074, 0.0924], ["O", "8l", 0.173, 0.0917, 0.4083]], "relaxed_in": "r²SCAN", "starting_structure": "a guess, made by putting other elements into another crystal's structure, and relaxing or resizing it with learned potentials"}, "ground_state": {"method": "r²SCAN", "program": "our DFT code", "energy_above_hull_meV_per_atom": 1, "magnetic_order_without_4f_moments": "none"}, "notes_on_the_results": {"notes": ["Every transition is moved up by 1.15 eV, which makes the least direct gap 4.49 eV, as in HSE06. That is also its band gap. The calculated cell is nearly 2 copies of a smaller one, whose bands it folds together, so the least direct gap here may be an indirect gap of that smaller cell.", "The transition across r²SCAN's least direct gap, at Γ in this cell's folded zone, is forbidden or nearly so: its Kane energy 2|p|²/m is under 0.01 eV. The first transition at that point whose mean Kane energy is 1 eV or more lies 0.44 eV higher.", "Direct absorption that is under 1 per μm, but can still matter in a thick piece, begins at the least direct gap of 4.49 eV.", "The polarisations' onsets lie close together: their spread, from where one reaches 1 per μm to where all do, is 0.08 eV.", "Up to 11 eV, the mean ε₂, smoothed by 0.1 eV, has peaks of 5.8 at 5.6 eV, 4.0 at 6.3 eV, 6.3 at 8.1 eV and 5.1 at 10.3 eV."]}, "run_times": {"this_property": ["Our DFT code, HSE06 single point with band energies (24 atoms, 18 k-points, bands at 4 k-points): 1.8 min on 16 vCPUs (Intel Xeon).", "Our DFT code, r²SCAN single point with independent-particle optics (24 atoms, 48 k-points, 24-point k-mesh for the optics, 207 bands, k·p interpolation between the k-points): 3.9 min on 4 vCPUs (Intel Xeon).", "Our DFT code, r²SCAN single point with independent-particle optics (24 atoms, 48 k-points, 1 k-point for the optics, 78 empty bands): 78 s on 4 vCPUs (Intel Xeon).", "Together these used 49 vCPU-minutes."]}}